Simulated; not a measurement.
{"formula": "Ba2YGaS5", "space_group": "P-1", "property": "Bader charges", "method": {"name": "r²SCAN+rVV10, with Bader's analysis of the density", "program": "our DFT code", "known_error": "In our tests on over 100 crystals, our DFT code's and VASP's mean charges of an element differed by 0.01 e in the median, and by about 0.3 e at most, in perchlorates, where our DFT code's match a calculation with all the electrons."}, "notes": ["Sites are numbered by element in the order of the structure's list, and are given only where an element's atoms differ by 0.05 e or more.", "A Bader charge is not an oxidation state: in a salt it's usually smaller, and in an alloy it also counts how the atoms share the space.", "Our own script averages the atoms' charges, and gives any maximum of the density on a bond between two like atoms of a non-metal or metalloid to those atoms.", "The remaining notes are on the crystal's structure and ground state.", "The gap in r²SCAN+rVV10 is typically 20 to 30% too narrow, by our tests."], "values": {"mean_charges_e": {"Ba": 1.5, "Y": 2.03, "Ga": 1.25, "S": -1.26}, "charges_of_unlike_sites_e": {"S1": -1.17, "S2": -1.37, "S3": -1.29, "S4": -1.22, "S5": -1.23}, "mean_basin_volumes_Å3": {"Ba": 26.1, "Y": 14.7, "Ga": 11.8, "S": 31.2}}, "structure": {"cell": {"a": 7.045, "b": 8.379, "c": 9.061, "alpha": 103.61, "beta": 103.15, "gamma": 107.5}, "sites": [["Ba", "2i", 0.1306, 0.4755, 0.2878], ["Ba", "2i", 0.1659, 0.9916, 0.2967], ["Y", "2i", 0.4964, 0.2293, 0.9976], ["Ga", "2i", 0.3047, 0.3712, 0.6876], ["S", "2i", -0.0052, 0.2429, 0.4949], ["S", "2i", 0.209, 0.9119, 0.9469], ["S", "2i", 0.2153, 0.4079, 0.9239], ["S", "2i", 0.4819, 0.6478, 0.6893], ["S", "2i", 0.4876, 0.1892, 0.6866]], "relaxed_in": "r²SCAN+rVV10", "starting_structure": "a guess, made by putting other elements into another crystal's structure, and relaxing or resizing it with learned potentials"}, "ground_state": {"method": "r²SCAN+rVV10", "program": "our DFT code", "energy_above_hull_meV_per_atom": 0, "magnetic_order": "none"}, "run_times": {"this_property": ["Our DFT code, r²SCAN+rVV10 single point with Bader charges (18 atoms, 96 k-points): 25 s on 16 vCPUs (AMD EPYC)."]}}